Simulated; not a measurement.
{"property": "nucleation of a metal on a surface: a small cluster, flat against heaped", "metal": "Mg", "atoms": 2, "substrate": "Si(100)-(2×1), with one H on each dimer atom", "series": ["Mg clusters on Si(100)-(2×1), with one H on each dimer atom, by the number of atoms", "Clusters of 2 atoms on Si(100)-(2×1), with one H on each dimer atom, by the metal", "Clusters of 2 Mg atoms, by the substrate"], "slab": "The slab was cut from the bulk crystal, with 7 atomic layers and an H-capped back. The lowest 2 layers and their H are held. Its cell has 80 atoms. This is the flat monohydride, whereas a wafer that was last cleaned in HF is rougher and richer in H.", "method": "Plane-wave PAW DFT, with a dipole correction, a 2×2 k-mesh shifted off Γ and 0.03 eV of Gaussian smearing, from which the energies are extrapolated to none. r²SCAN+rVV10 (cutoff 510 eV) chose the structures. PBEsol (510 eV) and rev-vdW-DF2 (510 eV) relaxed those again wherever they give a value, with no wider search. All are on r²SCAN+rVV10's lattice. HSE06+D3(BJ) (510 eV) gives single points on r²SCAN+rVV10's structures. In the DFT code each final energy had a search for lower electronic states with collinear spins, which doesn't try every magnetic order. There is no spin–orbit, zero-point or thermal term, and no vibrations were calculated. The free atom is in each method's lowest state, which needn't be the real atom's.", "search": "The learned potentials PET-MAD-S v1.6.0 and PET-OMat-S v1.0.0 (with D3) and a third one relaxed 406 random, grown and altered starts, some of them as deep as the lone adatom, and any that split or came within 4.3 Å of its periodic image was dropped. r²SCAN+rVV10 at 450 eV on a 1×1 k-mesh shifted off Γ began to relax 23 of their low structures, and went on with 10, of which 4 had the full settings. A potential also chose some of the relaxations' steps, but every structure here ends on DFT's own forces (at most 0.06 eV/Å, or 0.08 in the other relaxed methods).", "definitions": "A cluster is heaped if an atom sits on top of others, or stands over 1.2 Å above one and clearly further from the slab, so an upright one counts. Any other is called flat, and can be tilted, puckered or even three-dimensional. Either may be a saddle. One under which a bond of the slab has parted counts apart, as reacted. Reactions, alloying and defects weren't searched for. But for their difference, the energies are of the lower of flat and heaped, and a positive binding is a gain.", "known_errors": "This method missed our own marks against measurements. In r²SCAN+rVV10, dimers' binding on metals had a median error of 47% (0.09 eV; always guessing the measured median gives 34%), too strong in 6 of 14, with the right sign in 10 of 11 changes over 0.1 eV. Lone atoms' binding, nearly all on metals, had a median error of 26% (0.53 eV; always guessing the measured median gives 15%), too strong in 21 of 26, with the right sign in 48 of 62 changes over 0.1 eV. Whether the flat cluster of six is the lower gave the observed wetting in 50 of 59 pairs, and wrongly said 'wets' in 9 and 'does not wet' in 0, while guessing that metals alone are wetted gets 50. No nitride, silica or passivated face was among these. A search of twice the effort from another seed, on 25 random pairs of this sort, ended over 0.1 eV lower for 8 of 129 structures and as much higher for 1 (by at most 1.2 eV, or 11% of that one's binding against free atoms). It found 6 forms that the first hadn't, and missed 3. With a denser mesh (and a metal one layer thicker) or a wider sheet, the binding per atom of 12 clusters of four against free atoms moved by at most 0.09 eV (2%). Heaped less flat moved by at most 0.11 eV (10% of its mean size), but for one case whose new search missed the lowest heap, by 2.0 eV.", "doubts": ["Some of these results are doubtful; see the notes after them."], "energies_eV": {"heaped less flat, for the whole cluster (positive if flat is lower)": {"r²SCAN+rVV10": 0.17, "PBEsol": 0.35, "rev-vdW-DF2": 0.11, "HSE06+D3(BJ)": 0.17}, "binding per atom, against lone adatoms": {"r²SCAN+rVV10": 0.17, "PBEsol": 0.17, "rev-vdW-DF2": 0.1, "HSE06+D3(BJ)": 0.12}, "binding of the last atom, against a lone adatom": {"r²SCAN+rVV10": 0.34, "PBEsol": 0.33, "rev-vdW-DF2": 0.21, "HSE06+D3(BJ)": 0.25}, "energy per atom over the bulk metal": {"r²SCAN+rVV10": 1.36, "PBEsol": 1.06, "rev-vdW-DF2": 1.03}, "binding per atom, against free atoms": {"r²SCAN+rVV10": 0.46, "PBEsol": 0.66, "rev-vdW-DF2": 0.35, "HSE06+D3(BJ)": 0.58}}, "agreement_on_the_sign": {"heaped less flat, for the whole cluster (positive if flat is lower)": "all 4 methods agree", "binding per atom, against lone adatoms": "all 4 methods agree"}, "structures_in_r²SCAN+rVV10": {"surface_cell_ang": [[10.87, 0.0], [0.0, 10.87]], "flat": {"shape": "a line", "raised_atoms": 0, "distances_between_neighbours_ang": [3.11], "each_atom's_nearest_in_the_slab_ang": ["H 2.88, H 2.88, Si 2.98, Si 2.98, H 3.17, H 3.17", "H 2.87, H 2.87, Si 2.98, Si 2.98, H 3.18, H 3.18"], "heights_over_the_clean_slab's_highest_atom_but_H_ang": [1.03, 1.03], "largest_move_of_a_slab_atom_but_H_ang": 0.15, "bader_charge_e": 1.26, "atoms'_Hirshfeld_moments_muB": [0.0, 0.0], "moment_of_the_cell_muB": 0.0, "highest_filled_and_lowest_empty_level_on_the_mesh_from_the_vacuum_eV": [-3.82, -3.34], "binding_within_the_cluster_lifted_off_and_frozen_eV": 0.08, "binding_of_that_frozen_cluster_to_the_slab_eV": 0.84, "distance_to_its_periodic_image_ang": 8.9, "atoms_from_its_middle_ang": ["Mg -1.10 -1.10 0.00", "Mg 1.10 1.10 0.00"], "nearest_slab_atoms_ang": ["H 1.69 -1.67 0.43", "H -1.67 1.70 0.43", "Si 2.77 -0.06 -2.18", "Si 0.08 -2.76 -2.18", "Si -0.06 2.77 -2.18", "Si -2.76 0.08 -2.18", "H -1.22 -4.24 0.40", "H -4.24 -1.22 0.40", "H 4.25 1.25 0.40", "H 1.25 4.25 0.39", "Si 1.98 -1.96 -1.02", "Si -1.96 1.98 -1.02"]}, "heaped": {"shape": "a line", "raised_atoms": 1, "distances_between_neighbours_ang": [3.1], "each_atom's_nearest_in_the_slab_ang": ["H 2.91, H 2.91", "H 2.90, H 2.91, Si 2.98, H 3.00, H 3.00, Si 3.00"], "heights_over_the_clean_slab's_highest_atom_but_H_ang": [3.51, 1.08], "largest_move_of_a_slab_atom_but_H_ang": 0.09, "bader_charge_e": 0.8, "atoms'_Hirshfeld_moments_muB": [0.0, 0.0], "moment_of_the_cell_muB": 0.0, "highest_filled_and_lowest_empty_level_on_the_mesh_from_the_vacuum_eV": [-3.87, -3.36], "binding_within_the_cluster_lifted_off_and_frozen_eV": 0.07, "binding_of_that_frozen_cluster_to_the_slab_eV": 0.67, "distance_to_its_periodic_image_ang": 9.9, "atoms_from_its_middle_ang": ["Mg 0.68 -0.68 1.21", "Mg -0.68 0.68 -1.22"], "nearest_slab_atoms_ang": ["H -0.81 3.57 -0.88", "H -3.57 0.81 -0.88", "H -0.54 -2.29 -0.88", "H 2.29 0.54 -0.88", "Si -2.07 2.07 -3.46", "Si 0.74 -0.74 -3.44"]}}, "states_in_HSE06+D3(BJ)": {"flat": {"moment_of_the_cell_muB": 0.0, "highest_filled_and_lowest_empty_level_on_the_mesh_from_the_vacuum_eV": [-3.9, -3.17]}, "heaped": {"moment_of_the_cell_muB": 0.0, "highest_filled_and_lowest_empty_level_on_the_mesh_from_the_vacuum_eV": [-3.99, -3.22]}, "clean slab": {"band_edges_from_the_vacuum_on_a_2x2_mesh_through_Gamma_eV": [-5.43, -3.59]}, "D3's_part_of_heaped_less_flat_which_can_jump_with_coordination_eV": 0.12}, "lone_adatom": {"binding_against_the_free_atom_eV": {"r²SCAN+rVV10": 0.29, "PBEsol": 0.49, "rev-vdW-DF2": 0.24, "HSE06+D3(BJ)": 0.46}, "in_r²SCAN+rVV10": {"each_atom's_nearest_in_the_slab_ang": ["H 2.95, H 2.95, H 2.95, H 2.95, Si 3.02, Si 3.02"], "heights_over_the_clean_slab's_highest_atom_but_H_ang": [1.11], "largest_move_of_a_slab_atom_but_H_ang": 0.07, "bader_charge_e": 0.61, "atoms'_Hirshfeld_moments_muB": [0.0], "moment_of_the_cell_muB": 0.0, "highest_filled_and_lowest_empty_level_on_the_mesh_from_the_vacuum_eV": [-4.2, -3.46]}}, "free_atom's_unpaired_electrons": {"r²SCAN+rVV10": 0.0, "PBEsol": 0.0, "rev-vdW-DF2": 0.0, "HSE06+D3(BJ)": 0.0}, "bulk_metal_cohesive_energy_eV": {"r²SCAN+rVV10": 1.82, "PBEsol": 1.72, "rev-vdW-DF2": 1.37}, "clean_slab_in_r²SCAN+rVV10": {"band_edges_from_the_vacuum_on_a_2x2_mesh_through_Gamma_eV": [-5.19, -3.77]}, "notes_on_the_results": {"doubts": ["The lone adatom is only metastable. A separate search found one that stretches or opens a bond of the surface, and is more strongly bound by 0.47 eV in r²SCAN+rVV10 (62% of its binding) and 0.17 eV in rev-vdW-DF2 (41% of its binding).", "The program questioned the state or energy of the lone adatom in HSE06+D3(BJ) (dispersion_reference_change)."]}, "run_times": ["relaxations with a learned potential, and not DFT, 6 runs (81 to 82 atoms): 1 to 9 s each on one shared H100.", "search for a cluster's structures on the learned potential PET-MAD-S v1.6.0, 2 runs (81 to 82 atoms): 119 to 410 s each on 8 vCPUs (AMD EPYC).", "search for a cluster's structures on the learned potential PET-OMat-S v1.0.0, 2 runs (81 to 82 atoms): 114 to 190 s each on 8 vCPUs (AMD EPYC, Intel Xeon).", "r²SCAN+rVV10 points of a first look at a cluster, in the DFT code, 10 runs (81 to 82 atoms): 9 to 14 s each on one H100.", "r²SCAN+rVV10 points of a first look at a cluster (first steps chosen on PET-MAD-S v1.6.0, corrected to them), in the DFT code, 11 runs (81 to 82 atoms): 15 to 28 s each on one H100.", "r²SCAN+rVV10 points of a first look at a cluster (first steps chosen on PET-OMat-S v1.0.0, corrected to them), in the DFT code, 9 runs (81 to 82 atoms): 14 to 18 s each on one H100.", "r²SCAN+rVV10 points that relax a cluster, in the DFT code, 4 runs (81 to 82 atoms): 8 to 12 s each on one H100.", "r²SCAN+rVV10 points that relax a cluster (first steps chosen on PET-OMat-S v1.0.0, corrected to them), in the DFT code, 6 runs (81 to 82 atoms): 13 to 22 s each on one H100.", "r²SCAN+rVV10 points that relax a cluster (first steps chosen on PET-MAD-S v1.6.0, corrected to them), in the DFT code, 2 runs (82 atoms): 19 to 26 s each on one H100.", "r²SCAN+rVV10 points that relax a cluster, with the search for lower states, in the DFT code, 3 runs (81 to 82 atoms): 23 to 29 s each on one H100.", "r²SCAN+rVV10 points that relax a cluster, with the search for lower states (first steps chosen on PET-OMat-S v1.0.0, corrected to them), in the DFT code, 3 runs (81 to 82 atoms): 22 to 32 s each on one H100.", "search for a cluster's structures at the lone adatom's depth, on the learned potential PET-MAD-S v1.6.0, 2 runs (82 atoms): 61 to 96 s each on 16 vCPUs (AMD EPYC, Intel Xeon).", "search for a cluster's structures at the lone adatom's depth, on the learned potential PET-OMat-S v1.0.0, 2 runs (82 atoms): 37 to 43 s each on 16 vCPUs (Intel Xeon).", "PBEsol points that relax a cluster, with the search for lower states (first steps chosen on PET-OMat-S v1.0.0, corrected to them), in the DFT code (82 atoms): 18 s on one H100.", "rev-vdW-DF2 points that relax a cluster, with the search for lower states (first steps chosen on PET-OMat-S v1.0.0, corrected to them), in the DFT code (82 atoms): 19 s on one H100.", "HSE06+D3(BJ) single point of a cluster on its slab, with the search for lower states, in the DFT code, 3 runs (81 to 82 atoms): 27 to 28 s each on one H100.", "r²SCAN+rVV10 single points of a cluster lifted off its slab, with the search for lower states, in the DFT code, 2 runs (2 atoms): 9 s each on one H100.", "PBEsol points that relax a cluster, with the search for lower states, in the DFT code, 2 runs (81 to 82 atoms): 12 to 14 s each on one H100.", "rev-vdW-DF2 points that relax a cluster, with the search for lower states, in the DFT code, 2 runs (81 to 82 atoms): 15 s each on one H100.", "r²SCAN+rVV10 relaxation of a clean slab (80 atoms): 55 s on 16 vCPUs (AMD EPYC).", "test of whether clusters break a slab's bonds, on the learned potential PET-MAD-S v1.6.0 (84 atoms): 98 s on 4 vCPUs (Intel Xeon).", "test of whether clusters break a slab's bonds, on the learned potential PET-OMat-S v1.0.0 (84 atoms): 70 s on 4 vCPUs (Intel Xeon).", "drawing of a cluster's random starts, 14 runs (81 to 86 atoms): 3 to 4 s each on 4 vCPUs (AMD EPYC, Intel Xeon).", "PBEsol relaxation of a clean slab, 2 runs (80 atoms): 13 to 35 s each on 16 vCPUs (AMD EPYC).", "rev-vdW-DF2 relaxation of a clean slab, 2 runs (80 atoms): 22 to 52 s each on 16 vCPUs (AMD EPYC).", "r²SCAN+rVV10 single point of a clean slab, with the search for lower states, in the DFT code (80 atoms): 62 s on 16 vCPUs (AMD EPYC).", "r²SCAN+rVV10 states of a free atom in the DFT code (1 atoms): 47 s on 8 vCPUs (AMD EPYC).", "r²SCAN+rVV10 relaxation of a bulk metal in the DFT code (2 atoms): 13 s on 8 vCPUs (AMD EPYC).", "r²SCAN+rVV10 single point of a clean slab, for its band edges, in the DFT code (80 atoms): 10 s on one H200.", "PBEsol single point of a clean slab, with the search for lower states, in the DFT code (80 atoms): 42 s on 16 vCPUs (AMD EPYC).", "PBEsol states of a free atom in the DFT code (1 atoms): 8 s on 8 vCPUs (AMD EPYC).", "PBEsol relaxation of a bulk metal in the DFT code (2 atoms): 9 s on 8 vCPUs (AMD EPYC).", "rev-vdW-DF2 single point of a clean slab, with the search for lower states, in the DFT code (80 atoms): 49 s on 16 vCPUs (AMD EPYC).", "rev-vdW-DF2 states of a free atom in the DFT code (1 atoms): 17 s on 8 vCPUs (AMD EPYC).", "rev-vdW-DF2 relaxation of a bulk metal in the DFT code (2 atoms): 11 s on 8 vCPUs (AMD EPYC).", "HSE06+D3(BJ) single point of a clean slab, with the search for lower states, in the DFT code (80 atoms): 26 s on one H200.", "HSE06+D3(BJ) states of a free atom in the DFT code (1 atoms): 50 s on 8 vCPUs (AMD EPYC 9755).", "HSE06+D3(BJ) single point of a clean slab, for its band edges, in the DFT code (80 atoms): 11 s on one H100."]}